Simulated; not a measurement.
{"series": "Adsorption of CO on monoclinic ZrO₂(-111), beyond DFT", "what_changes": "how the surface is ended", "about": "These values are gathered from the members' own records, and the series may have further members that aren't given here. A pair of members is compared in the methods that have both. The methods disagree on it if two put it in opposite orders, each by more than any stated margin, and it's otherwise too close to tell if one is within that margin. Signs are counted likewise. A percentage is null where the mean size is within the margin. Agreement between methods doesn't show that they're right.", "quantities": [{"quantity": "adsorption energy, in eV", "methods_and_checks": ["Plane-wave PAW DFT, with one adsorbate in a periodic slab's cell. A learned potential proposed the poses, r²SCAN+rVV10 relaxed the best, and the other functionals took its lowest structure, which they relaxed again on metals and left as it was elsewhere, so another form may be lower in them. Each value is for the lowest structure found in which the adsorbate stays whole, counted from the clean slab and the free adsorbate, and is negative for binding. A member that reacted in every start, or in effect in its lowest structure, is missing. Reactions weren't searched for and no barrier was calculated, so a member with no remark on a lower product may be only metastable too. Members can also differ in their cell, as each one's coverage shows, and unlike surfaces in their slab's thickness and in how fully they're ended. The methods beyond DFT are single points on r²SCAN+rVV10's structures. The RPA takes the whole slab and PBEsol's orbitals, and rSE adds renormalised single excitations. A CCSD(T)-corrected value is RPA+rSE's on the slab, or failing that r²SCAN+rVV10's, plus CCSD(T)'s difference from it on a capped cluster."], "members": [{"member": "bare monoclinic ZrO₂(-111)", "note": "0.8 per nm²; C bonded to the surface's Zr at 2.56 Å; in RPA+rSE its class is unchecked against measurements", "RPA+rSE": -0.56, "RPA": -0.39, "r²SCAN+rVV10": -0.56, "rev-vdW-DF2": -0.5, "RPBE-D3": -0.39, "HSE06-D3": -0.54, "ωB97M-V": -0.51}, {"member": "hydroxylated monoclinic ZrO₂(-111), with 4.5 bridging OH per nm²", "note": "0.8 per nm²; C bonded to the surface's Zr at 2.60 Å; in r²SCAN+rVV10 its class is unchecked against measurements; in RPA+rSE its class is unchecked against measurements", "RPA+rSE": -0.5, "RPA": -0.33, "r²SCAN+rVV10": -0.51, "rev-vdW-DF2": -0.44, "RPBE-D3": -0.34, "HSE06-D3": -0.49, "ωB97M-V": -0.47}], "agreement": {"margin": 0.05, "all methods": {"on_each_member's_sign": {"agree": 2, "disagree": 0}, "on_each_pair's_order": {"agree": 0, "disagree": 0, "too_close_to_tell": 1}}, "RPA against RPA+rSE": {"on_each_member's_sign": {"agree": 2, "disagree": 0}, "on_each_pair's_order": {"agree": 1, "disagree": 0}, "mean_difference": 0.17, "mean_absolute_difference_as_percent_of_the_mean_size": 32.1, "mean_absolute_difference_in_changes_between_members_as_percent_of_their_mean_size": 0.0}, "r²SCAN+rVV10 against RPA+rSE": {"on_each_member's_sign": {"agree": 2, "disagree": 0}, "on_each_pair's_order": {"agree": 0, "disagree": 0, "too_close_to_tell": 1}, "mean_difference": -0.005, "mean_absolute_difference_as_percent_of_the_mean_size": 0.9, "mean_absolute_difference_in_changes_between_members_as_percent_of_their_mean_size": 16.7}, "rev-vdW-DF2 against RPA+rSE": {"on_each_member's_sign": {"agree": 2, "disagree": 0}, "on_each_pair's_order": {"agree": 1, "disagree": 0}, "mean_difference": 0.06, "mean_absolute_difference_as_percent_of_the_mean_size": 11.3, "mean_absolute_difference_in_changes_between_members_as_percent_of_their_mean_size": 0.0}, "RPBE-D3 against RPA+rSE": {"on_each_member's_sign": {"agree": 2, "disagree": 0}, "on_each_pair's_order": {"agree": 0, "disagree": 0, "too_close_to_tell": 1}, "mean_difference": 0.165, "mean_absolute_difference_as_percent_of_the_mean_size": 31.1, "mean_absolute_difference_in_changes_between_members_as_percent_of_their_mean_size": 16.7}, "HSE06-D3 against RPA+rSE": {"on_each_member's_sign": {"agree": 2, "disagree": 0}, "on_each_pair's_order": {"agree": 0, "disagree": 0, "too_close_to_tell": 1}, "mean_difference": 0.015, "mean_absolute_difference_as_percent_of_the_mean_size": 2.8, "mean_absolute_difference_in_changes_between_members_as_percent_of_their_mean_size": 16.7}, "ωB97M-V against RPA+rSE": {"on_each_member's_sign": {"agree": 2, "disagree": 0}, "on_each_pair's_order": {"agree": 0, "disagree": 0, "too_close_to_tell": 1}, "mean_difference": 0.04, "mean_absolute_difference_as_percent_of_the_mean_size": 7.5, "mean_absolute_difference_in_changes_between_members_as_percent_of_their_mean_size": 33.3}}}]}